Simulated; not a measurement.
{"material": "F-43m YPtSb(110) on F-43m CdS(110)", "family": "junctions of semiconductors and insulators", "design": {"substrate": "CdS F-43m", "film": "YPtSb", "fit": 1}, "method": "One abrupt interface between two stoichiometric slabs in vacuum, at 0 K, with the film strained to the substrate. Indices are on the axes of each space group's standard setting. Each crystal was relaxed beforehand in r²SCAN+rVV10 in VASP. The learned potential PET-MAD ranked its faces and endings, and with D3 chose the arrangement, and but for magnetic metals and some other magnets set the film's thinning and inner displacements and each slab's far face, which DFT holds as they are. r²SCAN+rVV10 in our DFT code (PAW, 480 eV, dipole correction) relaxed up to 6 Å on each side of the interface, and the same atoms of each slab alone, for up to three pairs of endings. The values are those of the pair with the highest work of separation less the cost of its two cuts, which is the potential's less what the bare slabs gain in DFT. Band edges are those of the unstrained bulk crystals in HSE06, plus any spin–orbit shift from r²SCAN in VASP, lined up by the atoms' potentials in each slab's middle, and followed to the interface along any field there.", "check_against_measurements": {"summary": "The valence offsets were compared with published measurements on 103 pairs, whatever face was measured, and the conduction offsets on 40, many of them derived from measured gaps. They were 0.91 and 0.93 eV off (root mean square). Half of the valence offsets were within 0.38 eV, but 19 missed by over 1 eV, and the worst by 3.9 eV. Sorted afterwards, those with a face that is said to be made neutral by a partly filled plane, or with a warning of a field, did no better than predicting no change, and those with a gap of over 6 eV were about 1.2 eV off. The work and the dipole are unchecked. About a fifth of the library was added after this comparison: most of its magnets, ordered alloys and semimetals, every crystal of over 24 atoms, and those with Pr, Nd or a noble gas.", "properties": {"valence offset": {"bar": "missed, with a mean error in a change of 0.92 eV, against a bar of 0.35 and 1.76 for predicting no change", "least_change_taken_as_resolved": "0.95 eV"}, "conduction offset": {"bar": "missed, with a mean error in a change of 0.70 eV, against a bar of 0.35 and 1.42 for predicting no change", "least_change_taken_as_resolved": "0.95 eV"}}}, "known_limit": "Our DFT code often warns that a k-mesh, which is shifted off Γ, lacks the crystal's symmetry. For 107 bulk crystals with that warning, the HSE06 gaps were within 0.1 eV of VASP's. Its effect on the slabs is untested.", "warnings": ["Nothing tests how far the two crystals would react in time, or whether this interface could be grown. Other faces, endings or oxygen contents can give very different values."], "caution": "Some of these results are doubtful; see the notes after them.", "substrate": {"formula": "CdS", "space_group": "F-43m", "lattice_lengths_A": [5.862, 5.862, 5.862], "face": "(110)", "cells_in_the_ending": 1, "outer_planes_before_relaxing": "CdS, CdS at 2.1 Å", "on_the_relaxed_bare_face": "each element's outermost atom lies at a depth of 0.0 Å for S and 0.7 Å for Cd", "hse06_gap_eV": 2.11, "r2scan_rvv10_gap_without_spin_orbit_coupling_eV": 1.5, "spin_orbit_coupling_included": true, "bare_ionisation_energy_eV": 6.69, "bare_electron_affinity_eV": 4.58}, "film": {"formula": "YPtSb", "space_group": "F-43m", "lattice_lengths_A": [6.566, 6.566, 6.566], "face": "(110)", "cells_in_the_ending": 1, "outer_planes_before_relaxing": "YPtSb, YPtSb at 2.3 Å", "on_the_relaxed_bare_face": "each element's outermost atom lies at a depth of 0.0 Å for Sb, 0.1 Å for Y and 0.3 Å for Pt", "note": "The lattice lengths are the unstrained crystal's, and the bare levels the strained film's.", "hse06_gap_eV": 0.64, "r2scan_rvv10_gap_without_spin_orbit_coupling_eV": 0.53, "spin_orbit_coupling_included": true, "bare_ionisation_energy_eV": 3.7, "bare_electron_affinity_eV": 3.06}, "fit": "3 cells of YPtSb(110) on 4 of CdS(110), with [1-1-2] along [1-10], in 97.2 Å² and 178 atoms; the film is strained by +3.1% and +3.1% in the plane and −2.3% along its normal", "values": {"valence_offset_eV": 2.09, "conduction_offset_eV": 0.63, "work_of_separation_J_per_m2": 1.13, "shortest_distance_across_A": 2.57, "interface_dipole_eV": -0.9, "alignment": "staggered (type II), with the lower conduction edge in CdS and the higher valence edge in YPtSb"}, "standard_errors": {"valence_offset_eV": 0.2, "conduction_offset_eV": 0.2, "interface_dipole_eV": 0.2}, "definitions": {"valence_offset_eV": "The film's valence edge less the substrate's.", "conduction_offset_eV": "The film's conduction edge less the substrate's.", "work_of_separation_J_per_m2": "The energy to part the interface into two relaxed slabs, with the film still strained.", "shortest_distance_across_A": "The shortest distance between an atom of the substrate and one of the film.", "interface_dipole_eV": "How far joining raises the film's levels against the substrate's, from where a common vacuum level puts them.", "standard_errors": "Rough allowances for tied endings, a field in a slab, charge in r²SCAN's bands or a semimetal's gap on the k-mesh. They aren't statistical, and leave out the method's own error."}, "search": ["the learned potential PET-MAD, with D3's dispersion, relaxed 32 placings, and has a work of separation of 1.21 J/m² for this one", "CdS ends, before relaxing and in one cell of its face, in CdS, CdS at 2.1 Å", "YPtSb ends, before relaxing and in one cell of its face, in YPtSb, YPtSb at 2.3 Å"], "other_endings": [], "bonding": "shortest distance across 2.57 Å (Sb–S, the film's atom first); contacts within 1.17 times their covalent radii and 0.7 Å of both atoms' shortest: Sb–S 1.0 per nm² at 2.57 Å, Pt–S 1.0 per nm² at 2.61 Å, Pt–Cd 3.1 per nm² at 2.63–2.91 Å, Y–S 4.1 per nm² at 2.69–2.83 Å, Sb–Cd 2.1 per nm² at 2.80–2.90 Å, Y–Cd 1.0 per nm² at 3.24 Å", "structure": {"cell_A": [[8.29, 0.0, 0.0], [0.0, 11.724, 0.0], [0.0, 0.0, 57.6]], "symbols": "Cd S Cd S Cd S Cd S Cd S Cd S Cd S Cd S Cd S Cd S Cd S Cd S Cd S Cd S Cd S Cd S Cd S Cd S Cd S Cd S Cd S Cd S Cd S Cd S Cd S Cd S Cd S Cd S Cd S Cd S Cd S Cd S Cd S Cd S Cd S Cd S Cd S Cd S Cd S Cd S Cd S Cd S Cd S Cd S Y Pt Sb Y Pt Sb Y Pt Sb Y Pt Sb Y Pt Sb Y Pt Sb Y Pt Sb Y Pt Sb Y Pt Sb Y Pt Sb Y Pt Sb Y Pt Sb Y Pt Sb Y Pt Sb Y Pt Sb Y Pt Sb Y Pt Sb Y Pt Sb Y Pt Sb Y Pt Sb Y Pt Sb Y Pt Sb Y Pt Sb Y Pt Sb Y Pt Sb Y Pt Sb Y Pt Sb Y Pt Sb Y Pt Sb Y Pt Sb", "substrate_atoms": 88, "positions_from_the_learned_potential_A": [[0.01, 0.44, 7.68], [2.08, 1.59, 7.03], [2.08, 2.96, 9.13], [0.01, 4.42, 9.3], [0.0, 0.05, 11.36], [2.08, 1.51, 11.27], [2.07, 2.93, 13.37], [0.0, 4.4, 13.37], [0.0, 0.0, 15.45], [2.07, 1.47, 15.45], [2.07, 2.93, 17.52], [0.0, 4.4, 17.52], [0.0, 0.0, 19.59], [2.07, 1.47, 19.59], [2.07, 2.93, 21.66], [0.0, 4.4, 21.66], [8.22, 11.67, 23.75], [2.1, 1.25, 23.56], [2.12, 2.96, 25.31], [0.08, 4.47, 25.58], [8.02, 11.68, 27.67], [1.97, 1.29, 27.42], [0.01, 6.3, 7.68], [2.08, 7.45, 7.03], [2.08, 8.83, 9.13], [0.01, 10.28, 9.3], [0.0, 5.91, 11.36], [2.08, 7.37, 11.27], [2.07, 8.79, 13.37], [0.0, 10.26, 13.37], [0.0, 5.86, 15.45], [2.07, 7.33, 15.45], [2.07, 8.79, 17.52], [0.0, 10.26, 17.52], [0.0, 5.86, 19.59], [2.07, 7.33, 19.59], [2.07, 8.79, 21.66], [0.0, 10.26, 21.66], [0.05, 6.04, 23.61], [2.11, 7.47, 23.83], [2.13, 8.99, 25.89], [8.18, 10.1, 25.76], [0.5, 3.58, 27.92], [2.47, 7.77, 28.19], [4.15, 0.44, 7.68], [6.23, 1.59, 7.03], [6.22, 2.96, 9.13], [4.15, 4.42, 9.3], [4.15, 0.05, 11.36], [6.22, 1.51, 11.27], [6.22, 2.93, 13.37], [4.15, 4.4, 13.37], [4.15, 0.0, 15.45], [6.22, 1.47, 15.45], [6.22, 2.93, 17.52], [4.15, 4.4, 17.52], [4.15, 0.0, 19.59], [6.22, 1.47, 19.59], [6.22, 2.93, 21.66], [4.15, 4.4, 21.66], [4.23, 11.57, 23.81], [6.19, 1.45, 23.71], [6.19, 3.17, 25.55], [4.03, 4.5, 25.83], [4.48, 0.49, 27.76], [6.52, 2.06, 27.76], [4.15, 6.3, 7.68], [6.23, 7.45, 7.03], [6.22, 8.83, 9.13], [4.15, 10.28, 9.3], [4.15, 5.91, 11.36], [6.22, 7.37, 11.27], [6.22, 8.79, 13.37], [4.15, 10.26, 13.37], [4.15, 5.86, 15.45], [6.22, 7.33, 15.45], [6.22, 8.79, 17.52], [4.15, 10.26, 17.52], [4.15, 5.86, 19.59], [6.22, 7.33, 19.59], [6.22, 8.79, 21.66], [4.15, 10.26, 21.66], [4.11, 5.92, 23.7], [6.19, 7.35, 23.79], [6.2, 8.49, 26.06], [4.32, 10.3, 26.02], [3.32, 5.28, 28.17], [5.98, 7.2, 28.27], [2.92, 5.26, 50.46], [2.88, 8.17, 50.28], [0.08, 3.25, 50.57], [7.08, 5.27, 48.24], [1.52, 4.27, 48.26], [1.46, 7.16, 48.23], [2.9, 5.25, 45.98], [2.87, 8.15, 45.98], [0.1, 3.27, 45.98], [4.29, 9.16, 43.71], [1.49, 4.24, 43.71], [1.48, 7.18, 43.71], [2.9, 5.25, 41.45], [2.87, 8.15, 41.44], [0.1, 3.27, 41.45], [7.05, 5.25, 39.18], [1.49, 4.24, 39.18], [1.48, 7.18, 39.18], [2.9, 5.25, 36.91], [2.87, 8.15, 36.91], [5.63, 7.18, 36.91], [7.05, 5.25, 34.64], [1.49, 4.24, 34.64], [1.48, 7.18, 34.64], [2.98, 5.29, 32.48], [2.93, 8.15, 32.25], [0.12, 3.3, 32.33], [6.89, 5.2, 29.9], [1.48, 4.4, 30.23], [1.27, 7.08, 30.34], [5.69, 1.35, 50.46], [5.64, 4.26, 50.28], [2.84, 11.07, 50.57], [1.55, 1.36, 48.24], [4.28, 0.36, 48.26], [4.23, 3.25, 48.23], [5.67, 1.34, 45.98], [5.63, 4.24, 45.98], [2.86, 11.08, 45.98], [7.05, 5.25, 43.71], [4.25, 0.34, 43.71], [4.25, 3.27, 43.71], [5.67, 1.34, 41.45], [5.63, 4.24, 41.44], [2.86, 11.08, 41.45], [1.52, 1.34, 39.18], [4.25, 0.34, 39.18], [4.25, 3.27, 39.18], [5.67, 1.34, 36.91], [5.63, 4.24, 36.91], [0.1, 3.27, 36.91], [1.52, 1.34, 34.64], [4.25, 0.34, 34.64], [4.25, 3.27, 34.64], [5.71, 1.34, 32.35], [5.7, 4.27, 32.36], [2.84, 11.04, 32.42], [1.77, 1.39, 30.09], [4.36, 11.67, 30.38], [4.18, 3.4, 30.21], [0.16, 9.17, 50.46], [0.12, 0.35, 50.28], [5.61, 7.16, 50.57], [4.31, 9.18, 48.24], [7.04, 8.18, 48.26], [6.99, 11.07, 48.23], [0.14, 9.16, 45.98], [0.1, 0.34, 45.98], [5.63, 7.18, 45.98], [1.52, 1.34, 43.71], [7.01, 8.15, 43.71], [7.01, 11.08, 43.71], [0.14, 9.16, 41.45], [0.1, 0.34, 41.44], [5.63, 7.18, 41.45], [4.29, 9.16, 39.18], [7.01, 8.15, 39.18], [7.01, 11.08, 39.18], [0.14, 9.16, 36.91], [0.1, 0.34, 36.91], [2.86, 11.08, 36.91], [4.29, 9.16, 34.64], [7.01, 8.15, 34.64], [7.01, 11.08, 34.64], [0.2, 9.24, 32.49], [0.15, 0.43, 32.3], [5.65, 7.17, 32.4], [4.33, 8.91, 29.86], [7.1, 8.09, 30.35], [7.05, 10.89, 30.18]], "relaxed_positions_A": [[0.01, 0.44, 7.68], [2.08, 1.59, 7.03], [2.08, 2.96, 9.13], [0.01, 4.42, 9.3], [0.0, 0.05, 11.36], [2.08, 1.51, 11.27], [2.07, 2.93, 13.37], [0.0, 4.4, 13.37], [0.0, 0.0, 15.45], [2.07, 1.47, 15.45], [2.07, 2.93, 17.52], [0.0, 4.4, 17.52], [0.0, 0.0, 19.59], [2.07, 1.47, 19.59], [2.07, 2.93, 21.66], [0.0, 4.4, 21.66], [8.21, 11.66, 23.77], [2.09, 1.24, 23.56], [2.14, 2.89, 25.38], [0.09, 4.4, 25.52], [8.11, 11.65, 27.68], [2.06, 1.25, 27.48], [0.01, 6.3, 7.68], [2.08, 7.45, 7.03], [2.08, 8.83, 9.13], [0.01, 10.28, 9.3], [0.0, 5.91, 11.36], [2.08, 7.37, 11.27], [2.07, 8.79, 13.37], [0.0, 10.26, 13.37], [0.0, 5.86, 15.45], [2.07, 7.33, 15.45], [2.07, 8.79, 17.52], [0.0, 10.26, 17.52], [0.0, 5.86, 19.59], [2.07, 7.33, 19.59], [2.07, 8.79, 21.66], [0.0, 10.26, 21.66], [0.06, 6.05, 23.62], [2.13, 7.48, 23.83], [2.15, 8.98, 25.92], [8.18, 10.07, 25.76], [0.47, 3.65, 27.91], [2.48, 7.8, 28.2], [4.15, 0.44, 7.68], [6.23, 1.59, 7.03], [6.22, 2.96, 9.13], [4.15, 4.42, 9.3], [4.15, 0.05, 11.36], [6.22, 1.51, 11.27], [6.22, 2.93, 13.37], [4.15, 4.4, 13.37], [4.15, 0.0, 15.45], [6.22, 1.47, 15.45], [6.22, 2.93, 17.52], [4.15, 4.4, 17.52], [4.15, 0.0, 19.59], [6.22, 1.47, 19.59], [6.22, 2.93, 21.66], [4.15, 4.4, 21.66], [4.22, 11.57, 23.82], [6.18, 1.43, 23.68], [6.16, 3.17, 25.52], [4.02, 4.49, 25.84], [4.55, 0.47, 27.76], [6.56, 1.98, 27.67], [4.15, 6.3, 7.68], [6.23, 7.45, 7.03], [6.22, 8.83, 9.13], [4.15, 10.28, 9.3], [4.15, 5.91, 11.36], [6.22, 7.37, 11.27], [6.22, 8.79, 13.37], [4.15, 10.26, 13.37], [4.15, 5.86, 15.45], [6.22, 7.33, 15.45], [6.22, 8.79, 17.52], [4.15, 10.26, 17.52], [4.15, 5.86, 19.59], [6.22, 7.33, 19.59], [6.22, 8.79, 21.66], [4.15, 10.26, 21.66], [4.11, 5.91, 23.72], [6.19, 7.35, 23.78], [6.2, 8.45, 26.1], [4.34, 10.28, 26.0], [3.33, 5.29, 28.23], [5.92, 7.18, 28.28], [2.93, 5.3, 50.49], [2.88, 8.21, 50.31], [0.08, 3.29, 50.6], [7.08, 5.31, 48.27], [1.52, 4.31, 48.29], [1.47, 7.2, 48.26], [2.91, 5.29, 46.01], [2.87, 8.19, 46.01], [0.1, 3.31, 46.01], [4.29, 9.2, 43.75], [1.49, 4.28, 43.74], [1.49, 7.21, 43.75], [2.91, 5.29, 41.48], [2.87, 8.19, 41.48], [0.1, 3.31, 41.48], [7.05, 5.29, 39.21], [1.49, 4.28, 39.21], [1.49, 7.21, 39.21], [2.91, 5.29, 36.94], [2.87, 8.19, 36.94], [5.63, 7.21, 36.94], [7.05, 5.29, 34.68], [1.49, 4.28, 34.68], [1.49, 7.21, 34.68], [2.94, 5.29, 32.47], [2.89, 8.15, 32.35], [0.11, 3.35, 32.39], [6.86, 5.25, 29.99], [1.42, 4.42, 30.24], [1.26, 7.13, 30.35], [5.69, 1.39, 50.49], [5.64, 4.3, 50.31], [2.85, 11.11, 50.6], [1.55, 1.4, 48.27], [4.28, 0.4, 48.29], [4.23, 3.29, 48.26], [5.67, 1.38, 46.01], [5.63, 4.28, 46.01], [2.87, 11.12, 46.01], [7.05, 5.29, 43.75], [4.25, 0.38, 43.74], [4.25, 3.31, 43.75], [5.67, 1.38, 41.48], [5.63, 4.28, 41.48], [2.87, 11.12, 41.48], [1.52, 1.38, 39.21], [4.25, 0.38, 39.21], [4.25, 3.31, 39.21], [5.67, 1.38, 36.94], [5.63, 4.28, 36.94], [0.1, 3.31, 36.94], [1.52, 1.38, 34.68], [4.25, 0.38, 34.68], [4.25, 3.31, 34.68], [5.71, 1.4, 32.37], [5.68, 4.3, 32.43], [2.82, 11.05, 32.4], [1.73, 1.49, 30.14], [4.41, 11.65, 30.42], [4.23, 3.39, 30.22], [0.16, 9.21, 50.49], [0.12, 0.39, 50.31], [5.61, 7.2, 50.6], [4.32, 9.22, 48.27], [7.05, 8.21, 48.29], [6.99, 11.11, 48.26], [0.14, 9.2, 46.01], [0.11, 0.38, 46.01], [5.63, 7.21, 46.01], [1.52, 1.38, 43.75], [7.02, 8.19, 43.74], [7.01, 11.12, 43.75], [0.14, 9.2, 41.48], [0.11, 0.38, 41.48], [5.63, 7.21, 41.48], [4.29, 9.2, 39.21], [7.02, 8.19, 39.21], [7.01, 11.12, 39.21], [0.14, 9.2, 36.94], [0.11, 0.38, 36.94], [2.87, 11.12, 36.94], [4.29, 9.2, 34.68], [7.02, 8.19, 34.68], [7.01, 11.12, 34.68], [0.17, 9.24, 32.5], [0.14, 0.45, 32.37], [5.64, 7.2, 32.44], [4.34, 8.86, 29.91], [7.1, 8.13, 30.41], [7.05, 10.9, 30.16]], "largest_force_eV_per_A": 0.027}, "notes_on_the_results": {"warnings": ["In the slab of YPtSb, the elements' potentials have shifted from the bulk's by amounts that differ by 0.29 eV, and their mean places its edges.", "In r²SCAN's narrower gaps the two crystals' bands overlap, so charge that passes between them may make the offsets too small.", "The joined cell has rearranged, moving an atom of Cd in CdS by 2.3 Å, and another search could end elsewhere."]}, "run_times": ["structure search with the learned potential PET-MAD and D3 (178 atoms): 559 s on 16 vCPUs (AMD EPYC).", "r²SCAN+rVV10 potentials and edges of a bulk crystal in our DFT code, 2 runs (2 to 3 atoms): 6 to 13 s each on 16 vCPUs (AMD EPYC, Intel Xeon).", "HSE06 band edges of a bulk crystal in our DFT code, 2 runs (2 to 3 atoms): 7 to 9 s each on 16 vCPUs (AMD EPYC, Intel Xeon).", "r²SCAN+rVV10 relaxation of a slab in our DFT code, 3 runs (88 to 178 atoms): 43 to 502 s each on 16 vCPUs (AMD EPYC, Intel Xeon).", "r²SCAN+rVV10 single point of a slab in our DFT code, 3 runs (88 to 178 atoms): 36 to 387 s each on 16 vCPUs (AMD EPYC, Intel Xeon)."]}